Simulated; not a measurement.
{"material": "SrCu2Si2", "structure_type": "space group I4/mmm", "space_group": "I4/mmm (139)", "method": "Plane-wave PAW DFT, on a perfect, fully ordered crystal. r²SCAN, PBEsol and RPBE each relaxed it at 0 K within its space group, and searched its primitive cell for a lower electronic or magnetic state. Each keeps its own lattice. The main method is r²SCAN, whose lattice and moments any further method takes, with no such search. Spin–orbit coupling is left out unless it's named. The values are thermal means at 295 K over the interpolated bands' Fermi surface, of both spins. ρλ is the resistivity times the mean free path if every state has the same path, and at equal specularity and reflection a lower one usually means that walls and grain boundaries cost less. Its mean is that of the mean conductivity. The ballistic conductance is per area of the named plane. Sheets are counted in the double-zone scheme where the space group sticks bands together. A separate HSE06 run did search for a lower state, and the doubts give its result. These values have no lab check of their own.", "conventional_cell_by_method": {"r²SCAN": {"a_A": 4.1745, "c_A": 9.8923}, "PBEsol": {"a_A": 4.1356, "c_A": 9.8301}, "RPBE": {"a_A": 4.2455, "c_A": 10.0396}}, "primitive_cell_in_r²SCAN": {"vectors_A": [[-2.0873, 2.0873, 4.9462], [2.0873, -2.0873, 4.9462], [2.0873, 2.0873, -4.9462]], "fractional_sites": [["Sr", 0.0, 0.0, 0.0], ["Cu", 0.75, 0.25, 0.5], ["Cu", 0.25, 0.75, 0.5], ["Si", 0.3755, 0.3755, 0.0], ["Si", 0.6245, 0.6245, 0.0]]}, "by_method": {"r²SCAN": {"rho_lambda_1e-16_ohm_m2": {"along a": 13.9, "along c": 10.3, "mean": 12.5}, "ballistic_conductance_1e15_S_m2": {"(001)": 0.665, "(100)": 0.568, "(110)": 0.552, "(101)": 0.587, "(111)": 0.563, "mean over all planes": 0.6}, "area_of_both_spins_per_A2": 24.5, "mean_speed_1e5_m_s": 8.65, "states_per_eV_and_atom": 0.308}, "PBEsol": {"rho_lambda_1e-16_ohm_m2": {"along a": 13.8, "along c": 10.0, "mean": 12.3}, "ballistic_conductance_1e15_S_m2": {"(001)": 0.68, "(100)": 0.571, "(110)": 0.559, "(101)": 0.595, "(111)": 0.572, "mean over all planes": 0.611}, "area_of_both_spins_per_A2": 24.9, "mean_speed_1e5_m_s": 8.41, "states_per_eV_and_atom": 0.315}, "RPBE": {"rho_lambda_1e-16_ohm_m2": {"along a": 14.7, "along c": 10.4, "mean": 12.9}, "ballistic_conductance_1e15_S_m2": {"(001)": 0.659, "(100)": 0.541, "(110)": 0.528, "(101)": 0.563, "(111)": 0.54, "mean over all planes": 0.58}, "area_of_both_spins_per_A2": 23.7, "mean_speed_1e5_m_s": 8.15, "states_per_eV_and_atom": 0.331}, "r²SCAN with spin–orbit coupling": {"rho_lambda_1e-16_ohm_m2": {"along a": 14.0, "along c": 10.3, "mean": 12.5}, "ballistic_conductance_1e15_S_m2": {"(001)": 0.663, "(100)": 0.567, "(110)": 0.551, "(101)": 0.586, "(111)": 0.563, "mean over all planes": 0.6}, "area_of_both_spins_per_A2": 24.4, "mean_speed_1e5_m_s": 8.64, "states_per_eV_and_atom": 0.308}, "LAK": {"rho_lambda_1e-16_ohm_m2": {"along a": 13.9, "along c": 10.5, "mean": 12.6}, "ballistic_conductance_1e15_S_m2": {"(001)": 0.654, "(100)": 0.568, "(110)": 0.551, "(101)": 0.586, "(111)": 0.563, "mean over all planes": 0.597}, "area_of_both_spins_per_A2": 24.3, "mean_speed_1e5_m_s": 8.56, "states_per_eV_and_atom": 0.309}, "TASK": {"rho_lambda_1e-16_ohm_m2": {"along a": 13.8, "along c": 10.5, "mean": 12.5}, "ballistic_conductance_1e15_S_m2": {"(001)": 0.654, "(100)": 0.572, "(110)": 0.553, "(101)": 0.588, "(111)": 0.564, "mean over all planes": 0.599}, "area_of_both_spins_per_A2": 24.4, "mean_speed_1e5_m_s": 9.13, "states_per_eV_and_atom": 0.29}, "HSE06": {"rho_lambda_1e-16_ohm_m2": {"along a": 13.9, "along c": 10.3, "mean": 12.5}, "ballistic_conductance_1e15_S_m2": {"(001)": 0.667, "(100)": 0.568, "(110)": 0.553, "(101)": 0.587, "(111)": 0.564, "mean over all planes": 0.601}, "area_of_both_spins_per_A2": 24.5, "mean_speed_1e5_m_s": 9.88, "states_per_eV_and_atom": 0.269}}, "mean_rho_lambda": {"range_across_methods_as_percent_of_their_mean": 5.1, "over_copper's_in_the_same_functional": {"r²SCAN": 1.9, "PBEsol": 1.88, "RPBE": 1.87, "r²SCAN with spin–orbit coupling": 1.9, "LAK": 1.9, "TASK": 1.91, "HSE06": 1.9}}, "sheets_in_r²SCAN_at_0_K_with_at_least_1_percent_of_the_area": [{"copies": 1, "form": "open", "percent_of_the_area": 48.0, "mean_speed_1e5_m_s": 8.88}, {"copies": 1, "form": "open", "percent_of_the_area": 41.0, "mean_speed_1e5_m_s": 8.16}, {"copies": 1, "form": "closed, around holes", "percent_of_the_area": 11.0, "mean_speed_1e5_m_s": 9.31}], "percent_of_the_projected_states_within_0.1_eV_of_the_Fermi_level_in_r²SCAN": {"Sr s": 2, "Sr p": 1, "Sr d": 8, "Cu s": 2, "Cu p": 6, "Cu d": 17, "Si s": 5, "Si p": 58, "Si d": 1}, "notes_on_the_results": {"doubts": ["In HSE06 the program warned of a possible lower state, with a gap or unpaired spins, though true metals can get that warning too. A search of the primitive cell found none."]}, "run_times": ["r²SCAN relaxation of the crystal, with a search for lower electronic states, in the DFT code (5 atoms): 254 s on 32 vCPUs (AMD EPYC).", "PBEsol relaxation of the crystal, with a search for lower electronic states, in the DFT code (5 atoms): 272 s on 32 vCPUs (AMD EPYC 9755).", "RPBE relaxation of the crystal, with a search for lower electronic states, in the DFT code (5 atoms): 269 s on 32 vCPUs (Intel Xeon).", "r²SCAN Fermi surface, in the DFT code (5 atoms): 31 s on 16 vCPUs (Intel Xeon 6975P-C).", "PBEsol Fermi surface, in the DFT code (5 atoms): 22 s on 16 vCPUs (Intel Xeon 6975P-C).", "RPBE Fermi surface, in the DFT code (5 atoms): 11 s on 16 vCPUs (AMD EPYC 9R45).", "r²SCAN with spin–orbit coupling Fermi surface, in the DFT code (5 atoms): 59 s on 16 vCPUs (Intel Xeon 6975P-C).", "LAK Fermi surface, in the DFT code (5 atoms): 44 s on 16 vCPUs (AMD EPYC 9755).", "TASK Fermi surface, in the DFT code (5 atoms): 43 s on 16 vCPUs (AMD EPYC 9755).", "HSE06 Fermi surface, in the DFT code (5 atoms): 31 s on 16 vCPUs (AMD EPYC).", "HSE06 Fermi surface after a search for lower electronic states, in the DFT code (5 atoms): 338 s on 16 vCPUs (Intel Xeon)."]}